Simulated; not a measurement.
{"material": "Pm-3m ScPd₃(100) on P4/nmm LaCuOSe(102)", "family": "metals on semiconductors and insulators", "design": {"substrate": "LaCuOSe", "film": "ScPd3", "fit": 1}, "method": "One abrupt interface between two stoichiometric slabs in vacuum, at 0 K, with the film strained to the substrate. Indices are on the axes of each space group's standard setting. Each crystal was relaxed beforehand in r²SCAN+rVV10 in VASP. The learned potential PET-MAD ranked its faces and endings, and with D3 chose the arrangement, and but for magnetic metals and some other magnets set the film's thinning and inner displacements and each slab's far face, which DFT holds as they are. r²SCAN+rVV10 in our DFT code (PAW, 480 eV, dipole correction) relaxed up to 6 Å on each side of the interface, and the same atoms of each slab alone, for up to three pairs of endings. The values are those of the pair with the highest work of separation less the cost of its two cuts, which is the potential's less what the bare slabs gain in DFT. Band edges are those of the unstrained bulk crystals in HSE06, plus any spin–orbit shift from r²SCAN in VASP, lined up by the atoms' potentials in each slab's middle, and followed to the interface along any field there.", "check_against_measurements": {"summary": "The barriers were compared with published measurements on 249 pairs, whatever face was measured and with a pair's two barriers related by its measured gap, and were 0.45 eV off for electrons and 0.53 for holes (root mean square), with the largest misses on wide gaps. Their differences between two substrates under one metal beat predicting none, though for electrons only narrowly without the gaps of over 5 eV, but those between two metals on one substrate didn't: they were 0.44 eV off against 0.38, though 70% of those measured at 0.2 eV or more had the right sign. The works were compared with those of 62 pairs, mostly from liquid drops on ceramics or glass and then raised by 28% (the median by which the solid metals' calculated surface energies exceed their liquids' measured surface tensions), and were 0.76 J/m² too high on average, most of all on nitrides, SiC and diamond, and their differences were worse than predicting none (1.04 against 0.54 J/m²). The dipole is unchecked. Where two metals' barriers were calculated to differ by 0.65 eV or more, the measured difference was typically a third of that, so a ranking of metals is the calculation's, and may not hold in real contacts. The 25 electron barriers that were calculated at 0.6 eV or less, with 1.5 eV or more for holes, were 0.5 eV too low on average. About a fifth of the library was added after this comparison: most of its magnets, ordered alloys and semimetals, every crystal of over 24 atoms, and those with Pr, Nd or a noble gas. Eleven electron barriers with those metals, seven of them Cr's, were then 0.77 eV off, or 0.43 without Cr on BN, which was 2.2 eV too low. Three more were stopped unfinished.", "properties": {"electron barrier": {"bar": "missed, with an error in a change of substrate of 0.63 eV, against a bar of 0.40 and 1.31 for predicting no change", "least_change_taken_as_resolved": "0.65 eV"}, "hole barrier": {"bar": "missed, with an error in a change of substrate of 0.80 eV, against a bar of 0.40 and 1.71 for predicting no change", "least_change_taken_as_resolved": "0.8 eV"}}, "failed": {"a barrier's change between two metals on one substrate": "an error of 0.44 eV, against a bar of 0.40 and 0.38 for predicting no change", "work of separation": "an error in a change of 1.04 J/m², against a bar of 0.45 and 0.54 for predicting no change"}}, "known_limit": "Against measurements of liquid metals on crystals with a gap, this method's works of separation did worse than predicting no change. They are those of ideal, clean faces, and can be many times the measured ones, above all on diamond, SiC and nitrides.", "warnings": ["Nothing tests how far the two crystals would react in time, or whether this interface could be grown. Other faces, endings or oxygen contents can give very different values."], "substrate": {"formula": "LaCuOSe", "space_group": "P4/nmm", "lattice_lengths_A": [4.043, 4.043, 8.748], "face": "(102)", "cells_in_the_ending": 1, "outer_planes_before_relaxing": "CuO, LaSe at 0.6 Å, LaSe at 0.9 Å, CuO at 1.5 Å", "on_the_relaxed_bare_face": "each element's outermost atom lies at a depth of 0.0 Å for O, 0.4 Å for Se, 0.6 Å for Cu and 0.7 Å for La", "hse06_gap_eV": 2.62, "r2scan_rvv10_gap_without_spin_orbit_coupling_eV": 1.82, "spin_orbit_coupling_included": true, "bare_ionisation_energy_eV": 4.48, "bare_electron_affinity_eV": 1.86}, "film": {"formula": "ScPd3", "space_group": "Pm-3m", "lattice_lengths_A": [3.966, 3.966, 3.966], "face": "(100)", "cells_in_the_ending": 1, "outer_planes_before_relaxing": "ScPd, Pd₂ at 2.0 Å", "on_the_relaxed_bare_face": "each element's outermost atom lies at a depth of 0.0 Å for Pd and 0.1 Å for Sc", "note": "The lattice lengths are the unstrained crystal's, and the bare levels the strained film's.", "bare_work_function_eV": 4.09}, "fit": "3 cells of ScPd₃(100) on 1 of LaCuOSe(102), with [010] along [010], in 48.2 Å² and 92 atoms; the film is strained by +1.9% and +0.1% in the plane and −1.0% along its normal", "values": {"electron_barrier_eV": 1.29, "hole_barrier_eV": 1.33, "work_of_separation_J_per_m2": 1.68, "shortest_distance_across_A": 2.01, "interface_dipole_eV": 0.94}, "standard_errors": {}, "definitions": {"electron_barrier_eV": "The substrate's conduction edge less the Fermi level.", "hole_barrier_eV": "The Fermi level less the substrate's valence edge.", "work_of_separation_J_per_m2": "The energy to part the interface into two relaxed slabs, with the film still strained.", "shortest_distance_across_A": "The shortest distance between an atom of the substrate and one of the film.", "interface_dipole_eV": "How far joining raises the film's levels against the substrate's, from where a common vacuum level puts them."}, "search": ["the learned potential PET-MAD, with D3's dispersion, relaxed 32 placings of 2 pairs of endings, and has a work of separation of 1.96 J/m² for this one", "LaCuOSe ends, before relaxing and in one cell of its face, in CuO, LaSe at 0.6 Å, LaSe at 0.9 Å, CuO at 1.5 Å", "ScPd₃ ends, before relaxing and in one cell of its face, in ScPd, Pd₂ at 2.0 Å"], "other_endings": ["in the same DFT with ScPd₃ ending in Pd₂, ScPd at 2.0 Å, which ranks 0.07 J/m² behind: electron barrier 1.95 eV, hole barrier 0.67 eV, dipole +0.94 eV and work of separation 1.60 J/m², with a bare work function of 4.75 eV for ScPd₃ and Pd–O nearest across (its joined cell's furthest atom, of O, moved 0.21 Å)"], "bonding": "shortest distance across 2.01 Å (Sc–O, the film's atom first); contacts within 1.17 times their covalent radii and 0.7 Å of both atoms' shortest: Sc–O 2.1 per nm² at 2.01 Å, Pd–Cu 4.2 per nm² at 2.67 Å, Sc–Se 2.1 per nm² at 2.72 Å, Sc–Cu 4.2 per nm² at 2.84–2.88 Å, Pd–Se 2.1 per nm² at 2.94 Å, Pd–La 6.2 per nm² at 3.06–3.49 Å", "structure": {"cell_A": [[4.043, 0.0, 0.0], [0.0, 11.912, 0.0], [0.0, 0.0, 44.8]], "symbols": "Cu O Se La La Se Cu O Cu O Se La La Se Cu O Cu O Se La La Se Cu O Cu O Se La La Se Cu O Cu O Se La La Se Cu O Cu O Se La La Se Cu O Cu O Se La La Se Cu O Pd Pd Sc Pd Pd Pd Sc Pd Pd Pd Sc Pd Pd Pd Sc Pd Pd Pd Sc Pd Pd Pd Sc Pd Pd Pd Sc Pd Pd Pd Sc Pd Pd Pd Sc Pd", "substrate_atoms": 56, "positions_from_the_learned_potential_A": [[0.0, 7.51, 7.47], [0.0, 1.4, 6.95], [4.04, 9.9, 7.31], [4.04, 3.62, 7.63], [2.02, 0.49, 7.7], [2.02, 6.24, 7.71], [2.02, 8.87, 8.4], [2.02, 2.75, 8.4], [0.01, 10.06, 9.78], [4.04, 4.1, 9.88], [0.0, 0.61, 10.34], [4.04, 6.41, 10.5], [2.02, 3.21, 10.75], [2.02, 9.0, 10.86], [2.02, 11.44, 11.31], [2.02, 5.49, 11.33], [0.0, 0.94, 12.81], [0.0, 6.89, 12.81], [0.0, 3.39, 13.3], [0.0, 9.17, 13.46], [2.02, 5.99, 13.65], [2.02, 11.77, 13.81], [2.02, 2.31, 14.3], [2.02, 8.26, 14.3], [0.0, 3.68, 15.78], [0.0, 9.64, 15.78], [0.0, 6.13, 16.27], [0.0, 0.0, 16.43], [2.02, 8.73, 16.62], [2.02, 2.6, 16.78], [2.02, 5.05, 17.26], [2.02, 11.01, 17.26], [0.0, 6.42, 18.75], [0.0, 0.47, 18.75], [0.0, 8.88, 19.24], [0.0, 2.75, 19.39], [2.02, 11.47, 19.59], [2.02, 5.34, 19.75], [2.02, 7.8, 20.23], [2.02, 1.84, 20.23], [0.01, 9.16, 21.71], [0.0, 3.21, 21.73], [4.04, 11.66, 22.19], [0.01, 5.53, 22.27], [2.02, 2.31, 22.54], [2.03, 8.09, 22.72], [2.01, 10.54, 23.03], [2.03, 4.6, 23.13], [0.04, 0.14, 24.65], [0.01, 6.06, 24.59], [0.02, 2.48, 25.52], [0.02, 8.34, 25.33], [2.03, 5.15, 25.38], [2.05, 10.81, 25.52], [2.04, 1.28, 26.21], [2.04, 7.4, 26.16], [2.05, 1.26, 37.84], [0.03, 3.25, 37.85], [2.06, 3.25, 36.02], [0.03, 1.26, 35.94], [2.05, 1.26, 34.0], [0.03, 3.25, 34.01], [2.06, 3.23, 32.11], [0.03, 1.25, 32.05], [2.05, 1.26, 30.04], [0.03, 3.22, 30.12], [2.07, 3.26, 28.31], [0.03, 1.28, 28.02], [2.05, 9.2, 37.84], [0.03, 11.19, 37.85], [2.06, 11.19, 36.02], [0.03, 9.2, 35.94], [2.05, 9.2, 34.0], [0.03, 11.19, 34.01], [2.05, 11.2, 32.09], [0.03, 9.23, 32.06], [2.05, 9.21, 30.14], [0.03, 11.24, 30.05], [2.05, 11.12, 28.18], [0.02, 9.16, 28.29], [2.05, 5.23, 37.84], [0.03, 7.22, 37.85], [2.06, 7.22, 36.02], [0.03, 5.23, 35.94], [2.05, 5.23, 34.0], [0.03, 7.22, 34.01], [2.06, 7.22, 32.11], [0.03, 5.22, 32.08], [2.05, 5.22, 30.14], [0.03, 7.19, 30.14], [2.05, 7.23, 28.16], [0.03, 5.22, 28.23]], "relaxed_positions_A": [[0.0, 7.51, 7.47], [0.0, 1.4, 6.95], [4.04, 9.9, 7.31], [4.04, 3.62, 7.63], [2.02, 0.49, 7.7], [2.02, 6.24, 7.71], [2.02, 8.87, 8.4], [2.02, 2.75, 8.4], [0.01, 10.06, 9.78], [4.04, 4.1, 9.88], [0.0, 0.61, 10.34], [4.04, 6.41, 10.5], [2.02, 3.21, 10.75], [2.02, 9.0, 10.86], [2.02, 11.44, 11.31], [2.02, 5.49, 11.33], [0.0, 0.94, 12.81], [0.0, 6.89, 12.81], [0.0, 3.39, 13.3], [0.0, 9.17, 13.46], [2.02, 5.99, 13.65], [2.02, 11.77, 13.81], [2.02, 2.31, 14.3], [2.02, 8.26, 14.3], [0.0, 3.68, 15.78], [0.0, 9.64, 15.78], [0.0, 6.13, 16.27], [0.0, 0.0, 16.43], [2.02, 8.73, 16.62], [2.02, 2.6, 16.78], [2.02, 5.05, 17.26], [2.02, 11.01, 17.26], [0.0, 6.42, 18.75], [0.0, 0.47, 18.75], [0.0, 8.88, 19.24], [0.0, 2.75, 19.39], [2.02, 11.47, 19.59], [2.02, 5.34, 19.75], [2.02, 7.8, 20.23], [2.02, 1.84, 20.23], [0.01, 9.17, 21.73], [0.0, 3.21, 21.73], [4.04, 11.64, 22.18], [0.01, 5.51, 22.32], [2.02, 2.3, 22.56], [2.03, 8.07, 22.72], [2.02, 10.51, 23.04], [2.03, 4.59, 23.16], [0.02, 0.06, 24.72], [0.01, 6.05, 24.64], [0.01, 2.44, 25.33], [0.01, 8.32, 25.39], [2.03, 5.11, 25.44], [2.04, 10.81, 25.52], [2.04, 1.39, 26.29], [2.03, 7.37, 26.23], [2.05, 1.26, 37.88], [0.02, 3.25, 37.88], [2.05, 3.25, 36.05], [0.02, 1.27, 35.98], [2.05, 1.26, 34.04], [0.02, 3.25, 34.04], [2.05, 3.23, 32.15], [0.02, 1.25, 32.11], [2.04, 1.23, 30.1], [0.02, 3.2, 30.18], [2.05, 3.23, 28.45], [0.02, 1.29, 28.03], [2.05, 9.21, 37.88], [0.02, 11.19, 37.88], [2.05, 11.19, 36.05], [0.02, 9.21, 35.98], [2.05, 9.21, 34.04], [0.02, 11.19, 34.04], [2.04, 11.21, 32.13], [0.02, 9.23, 32.09], [2.04, 9.23, 30.16], [0.02, 11.25, 30.07], [2.04, 11.17, 28.22], [0.02, 9.18, 28.32], [2.05, 5.24, 37.88], [0.02, 7.22, 37.88], [2.05, 7.22, 36.05], [0.02, 5.24, 35.98], [2.05, 5.24, 34.04], [0.02, 7.22, 34.04], [2.04, 7.23, 32.14], [0.02, 5.23, 32.11], [2.04, 5.24, 30.17], [0.02, 7.2, 30.15], [2.04, 7.26, 28.23], [0.02, 5.18, 28.27]], "largest_force_eV_per_A": 0.024}, "run_times": ["structure search with the learned potential PET-MAD and D3 (92 atoms): 165 s on 16 vCPUs (AMD EPYC).", "r²SCAN+rVV10 potentials and edges of a bulk crystal in our DFT code (8 atoms): 5 s on 16 vCPUs (AMD EPYC).", "HSE06 band edges of a bulk crystal in our DFT code (8 atoms): 14 s on 16 vCPUs (Intel Xeon).", "r²SCAN+rVV10 relaxation of a slab in our DFT code, 5 runs (36 to 92 atoms): 36 to 497 s each on 16 vCPUs (AMD EPYC, Intel Xeon).", "r²SCAN+rVV10 single point of a slab in our DFT code, 5 runs (36 to 92 atoms): 29 to 608 s each on 16 vCPUs (Intel Xeon)."]}